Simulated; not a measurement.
{"series": "Adsorption of the hydrides of C, N, O and F on Mo(110), with half a layer of O in threefold hollows (2×1), beyond DFT", "what_changes": "the element", "about": "These values are gathered from the members' own records, and the series may have further members that aren't given here. A pair of members is compared in the methods that have both. The methods disagree on it if two put it in opposite orders, each by more than any stated margin, and it's otherwise too close to tell if one is within that margin. Signs are counted likewise. A percentage is null where the mean size is within the margin. Agreement between methods doesn't show that they're right.", "quantities": [{"quantity": "adsorption energy, in eV", "methods_and_checks": ["Plane-wave PAW DFT, with one adsorbate in a periodic slab's cell. A learned potential proposed the poses, r²SCAN+rVV10 relaxed the best, and the other functionals took its lowest structure, which they relaxed again on metals and left as it was elsewhere, so another form may be lower in them. Each value is for the lowest structure found in which the adsorbate stays whole, counted from the clean slab and the free adsorbate, and is negative for binding. A member that reacted in every start, or in effect in its lowest structure, is missing. Reactions weren't searched for and no barrier was calculated, so a member with no remark on a lower product may be only metastable too. Members can also differ in their cell, as each one's coverage shows, and unlike surfaces in their slab's thickness and in how fully they're ended. The methods beyond DFT are single points on r²SCAN+rVV10's structures. The RPA takes the whole slab and PBEsol's orbitals, and rSE adds renormalised single excitations. A CCSD(T)-corrected value is RPA+rSE's on the slab, or failing that r²SCAN+rVV10's, plus CCSD(T)'s difference from it on a capped cluster."], "members": [{"member": "NH3", "note": "0.9 per nm²; N bonded to the surface's Mo at 2.30 Å; in r²SCAN+rVV10 its class is unchecked against measurements; in RPA its class is unchecked against measurements", "RPA": -1.07, "r²SCAN+rVV10": -1.19, "rev-vdW-DF2": -1.1, "vdW-DF2": -0.89, "RPBE": -0.57}, {"member": "H2O", "note": "0.9 per nm²; O bonded to the surface's Mo at 2.32 Å; in r²SCAN+rVV10 its class is unchecked against measurements; in RPA its class is unchecked against measurements", "RPA": -0.59, "r²SCAN+rVV10": -0.78, "rev-vdW-DF2": -0.67, "vdW-DF2": -0.55, "RPBE": -0.23}, {"member": "HF", "note": "0.9 per nm²; F bonded to the surface's Mo at 2.39 Å, hydrogen-bonded; the search also met a lower product of a reaction, at -1.61 eV in r²SCAN+rVV10; in r²SCAN+rVV10 its class is unchecked against measurements; in RPA its class is unchecked against measurements", "RPA": -0.24, "r²SCAN+rVV10": -0.51, "rev-vdW-DF2": -0.4, "vdW-DF2": -0.36, "RPBE": -0.16}], "agreement": {"margin": 0.05, "all methods": {"on_each_member's_sign": {"agree": 3, "disagree": 0}, "on_each_pair's_order": {"agree": 3, "disagree": 0}}, "r²SCAN+rVV10 against RPA": {"on_each_member's_sign": {"agree": 3, "disagree": 0}, "on_each_pair's_order": {"agree": 3, "disagree": 0}, "mean_difference": -0.193, "mean_absolute_difference_as_percent_of_the_mean_size": 30.5, "mean_absolute_difference_in_changes_between_members_as_percent_of_their_mean_size": 18.1}, "rev-vdW-DF2 against RPA": {"on_each_member's_sign": {"agree": 3, "disagree": 0}, "on_each_pair's_order": {"agree": 3, "disagree": 0}, "mean_difference": -0.09, "mean_absolute_difference_as_percent_of_the_mean_size": 14.2, "mean_absolute_difference_in_changes_between_members_as_percent_of_their_mean_size": 15.7}, "vdW-DF2 against RPA": {"on_each_member's_sign": {"agree": 3, "disagree": 0}, "on_each_pair's_order": {"agree": 3, "disagree": 0}, "mean_difference": 0.0333, "mean_absolute_difference_as_percent_of_the_mean_size": 17.9, "mean_absolute_difference_in_changes_between_members_as_percent_of_their_mean_size": 36.1}, "RPBE against RPA": {"on_each_member's_sign": {"agree": 3, "disagree": 0}, "on_each_pair's_order": {"agree": 3, "disagree": 0}, "mean_difference": 0.313, "mean_absolute_difference_as_percent_of_the_mean_size": 49.5, "mean_absolute_difference_in_changes_between_members_as_percent_of_their_mean_size": 50.6}}}]}